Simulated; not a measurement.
{"property": "local vibrational modes of a defect", "host": "4H-SiC", "formula": "SiC", "defect": "Cl on a site of C paired with an interstitial O", "symbol": "Cl_C–O_i", "charge": "+1", "space_group_of_the_host": "P6_3mc", "series": ["Local modes of an interstitial O paired with another defect, in 4H-SiC", "Local modes of Cl_C–O_i in 4H-SiC, by charge", "Local modes of Cl_C–O_i(+1) across hosts"], "method": "Every value is calculated by DFT, and not measured, in the plane-wave PAW program VASP 6.6.1, and is in the meta-GGA r²SCAN unless it's under another method's name. The cell has 160 sites, on the lattice of r²SCAN in our DFT code, with one mean-value k-point, a cutoff of 500 eV and the PAW files C_GW_new, Cl_GW, O_GW_new and Si. Its charge has a uniform background, and its forces no correction for that. Each run began with a rough one in PBEsol, from neutral atoms, whose mismatch in charge can set off a BRMIX warning there. The form and spin that it starts from were the lowest at this charge in HSE06, in a search of many sites, shapes and spins in our DFT code, on an earlier build, in which this charge is stable for some Fermi levels. That leaves out states whose carrier spreads into the host's bands. Such a search misses a lower form in about 4% of cases. r²SCAN relaxed that start, and moved the light atom (O#1) by ±0.02 Å along three axes. The other force constants began as the perfect supercell's in r²SCAN, with guessed springs for new bonds. Those that a local mode needs were then calculated, by further moves along it, until at least 95% of it lay along calculated moves. That analysis is by our own code. To compare methods, the GGAs PBEsol and RPBE were each set to relax the defect in that cell, and to move it there along the highest of those modes, up to three (only the highest of a degenerate set), allowing for a small change in their shape. All keep that one lattice. Each method's own would change its values. There is no dispersion term, spin–orbit coupling, temperature or zero-point expansion of the lattice.", "lab_check": "For modes of heavier atoms, r²SCAN passed a check against 45 measured lines in semiconductors, with none in an oxide. It found no mode for one. Its harmonic values of the rest were 2.0% off on average and 9% at worst, and its changes between defects in one host were 8% off, with the right sign in 269 of the 270 that were over 3%. HSE06 was about 2% off, and PBEsol and RPBE 3 to 4% too low. Over both H and heavier atoms, 45 isotope shifts were 4.6% off. Most of the measured lines were read in abstracts, reviews and tables, and no mode in a gap of the host's bands was among them.", "known_error": "Most defects' modes in such crystals differ by under 3% between this cell and a smaller one. But among those for which the smaller was given up, as here, they differed by up to 15%, and no cell larger than this one was tried. Harder PAW files at 950 eV changed 115 defects' modes by 0.5% on average and 7% at most. Moving every atom changed three defects' by at most 0.2%. A mode near a band's edge can count as local in one cell and not in another, and one can be missed if it's weakly localised, above all in a gap, or if it lies mostly on a displaced neighbour. Under 1,000 cm⁻¹ HSE06's values, which come from its forces, are now and then rough. ", "definitions": "A local mode here lies outside the perfect crystal's phonon bands (over 1% above their top, or in a gap and 2.5% clear of them), and has at least 30% of its kinetic energy on the light atoms and their neighbours. The defect's other atoms may have modes of their own, which are given apart, and only where they were calculated and lie over 2% above the bands. The point group is that of the atoms within about 3 Å of the defect, to 0.05 Å. Modes that it makes degenerate are given as one, at their mean, since the cell's shape and its k-points can split them, and can lower the point group too. Wavenumbers are harmonic unless they're called anharmonic, and are for each element's commonest isotope. Whether a mode shows in infrared absorption or Raman scattering isn't calculated. A light atom's force constants and own wavenumbers are with every other atom held, along its three principal axes, and aren't lines of a spectrum. Its quartiles are those of the wavenumbers among which its kinetic energy along that axis is shared once all atoms move. Inside the host's bands these are rough, since they rest mostly on the perfect crystal's force constants, and are no sharp lines. A small v is a vacancy.", "notes": ["In the search r²SCAN preferred a somewhat different structure, so in r²SCAN this one may be metastable.", "A smaller cell, of 96 sites, was tried first and given up. A light atom's bond came out 3.0% off the search's.", "In a cell of 96 sites with one k-point its structure, its electrons or its highest mode changed, so the methods aren't compared there, and HSE06 wasn't run.", "Its values may then still depend on the cell's size and the k-points."], "structure_in_r²SCAN": {"shape": "One Cl lies 0.76 Å from a 4-fold site of C, with 2 Si at 2.04 to 2.10 Å and 1 O at 2.23 Å. One O lies between the sites, with 2 Si at 1.64 Å. Those two atoms are 2.23 Å apart.", "point_group": "Cs", "atoms_Å": {"O#1": "0.000 0.000 0.000", "Si#2": "0.868 -1.392 -0.093", "Si#3": "-0.772 1.448 -0.092", "Si#4": "1.052 0.610 -3.413", "Cl#5": "1.511 0.875 -1.380"}, "largest_force_left_eV/Å": 0.009}, "electrons_in_r²SCAN": {"net_spin_μB": 0, "least_gap_within_one_spin_at_the_k_point_eV": 2.74, "energies_of_other_net_spins_above_it_unrelaxed_eV": {"2 μB": 2.72}}, "top_of_the_host's_phonon_bands_in_r²SCAN": "956 cm⁻¹, from the force constants of a perfect cell of 160 sites. Those lack the long-range field of the longest longitudinal optical waves, which may lie higher, or in a gap. Without that field a gap among the optical bands can also close, and a mode in it then isn't listed.", "local_modes": [{"r²SCAN_wavenumber_cm⁻¹": 1087, "degeneracy": 1, "lies": "14% above the host's phonon bands", "motion": "O#1 moves to and fro between Si#2 and Si#3, lengthening one distance as it shortens the other: an asymmetric stretch.", "shares_of_its_kinetic_energy": {"O#1": 0.7, "Si#2": 0.07, "Si#3": 0.07}, "moves_for_a_longest_of_1": {"O#1": "-0.50 0.87 0.00", "Si#2": "0.13 -0.20 -0.02", "Si#3": "0.10 -0.21 0.02"}, "changes_of_bonds_with_those_moves": {"O#1–Si#2": 1.23, "O#1–Si#3": -1.23}, "direction_of_O#1's_move": "90° from the c axis", "isotopes_in_r²SCAN": [{"change": "¹⁸O in place of ¹⁶O at O#1", "wavenumber_cm⁻¹": 1045, "shift_cm⁻¹": -42.5}], "by_method_cm⁻¹": {"r²SCAN": 1087, "PBEsol": 1053, "RPBE": 1052}, "methods'_range_as_%_of_their_mean": 3.3}], "light_atoms_in_r²SCAN": [{"atom": "O#1", "neighbours_Å": {"Si#2": 1.643, "Si#3": 1.643}, "angle_between_them_°": 172, "principal_axes": [{"axis": "-0.50 0.87 0.00", "force_constant_eV/Å²": 54.4, "own_wavenumber_cm⁻¹": 962, "quartiles_cm⁻¹": [860, 1090, 1090]}, {"axis": "-0.63 -0.36 0.69", "force_constant_eV/Å²": 13.9, "own_wavenumber_cm⁻¹": 486, "quartiles_cm⁻¹": [170, 540, 620]}, {"axis": "-0.59 -0.34 -0.73", "force_constant_eV/Å²": 5.75, "own_wavenumber_cm⁻¹": 313, "quartiles_cm⁻¹": [120, 170, 270]}]}], "bonds_by_method_Å": {"mean from O#1 to Si#2 and Si#3": {"r²SCAN": 1.643, "PBEsol": 1.66, "RPBE": 1.662}}, "host_crystal": {"primitive_cell_Å": ["3.0779 0.0000 0.0000", "-1.5390 2.6655 0.0000", "0.0000 0.0000 10.0772"], "supercell_matrices": {"160 sites": [[0, 4, 0], [2, -1, -1], [-5, -2, 0]]}}, "run_times": ["r²SCAN relaxation, force constants and local modes, in VASP, in the small cell (97 atoms): 3,868 s on 16 vCPUs (AMD EPYC).", "r²SCAN relaxation, force constants and local modes, in VASP, in the main cell (161 atoms): 3,168 s on 16 vCPUs (AMD EPYC).", "r²SCAN relaxation and displacements, in VASP, in the small cell (97 atoms): 1,195 s on 16 vCPUs (Intel Xeon).", "PBEsol relaxation and displacements, in VASP, in the main cell (161 atoms): 837 s on 16 vCPUs (AMD EPYC).", "RPBE relaxation and displacements, in VASP, in the main cell (161 atoms): 669 s on 16 vCPUs (Intel Xeon).", "r²SCAN single point at another spin, in VASP, in the main cell (161 atoms): 505 s on 16 vCPUs (AMD EPYC)."]}